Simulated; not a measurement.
{"subject": "Diffusion of B as an interstitial along the Σ7 (321)[-111] symmetric tilt boundary of NiAl (CsCl type)", "series": ["Interstitials diffusing along the Σ7 (321)[-111] symmetric tilt boundary of NiAl (CsCl type), in which the moving element changes", "Diffusion of B as an interstitial along grain boundaries of NiAl (CsCl type), in which the boundary changes"], "method": "Plane-wave PAW r²SCAN, at a cutoff of 480 eV, with no spin–orbit coupling, zero-point energy, tunnelling or entropy. The periodic cell has 204 sites and one defect, 9.1 Å from its images. Its size is fixed, as are the atoms at its second boundary, 13.2 Å away. The perfect crystal's cell has 128 sites, and meshes that are about as dense. A learned potential proposed the defect's forms and the hops between them, some of several atoms at once, within about 4.5 Å of the boundary. An optimiser of ours then relaxed on r²SCAN's forces the forms that might be lowest, and the forms and saddles of the lowest routes, aiming at 0.03 eV/Å, on 4 k-points and with a Gaussian smearing of 0.25 eV. Those runs had no spin. Hops in which atoms pass from site to site in a ring round the cell, or that take an antisite about half its width from the rest of the defect, were left out. Each relaxed hop was traced from end to end, in steps that move no atom by more than about 1 Å, so a short one may have no points but its ends and its top. No frequencies were calculated. Each energy is a single point on 24 k-points, with a search for lower electronic states, extrapolated from a smearing of 0.15 eV. There the program solves a few k-points and interpolates to the rest, and the search's trials take a coarser mesh. The other methods are such single points on r²SCAN's deciding structures, on 24 k-points, scaled to their own volume of NiAl: PBEsol (360 eV, lengths × 0.9993) and RPBE (360 eV, lengths × 1.0186). Lengths, charges and moments are r²SCAN's. A route is a chain of hops that carries B on without end, at least partly along the named direction, and its migration barrier is its highest point over that defect's lowest form. Each migration barrier counts from the lowest state in its own cell, so where the boundary binds the mover it can have a higher one than the crystal and still carry more.", "known_errors": "In random cases without a gap, a second search, twice as hard and on another potential, changed the easiest direction's value by 0.03 eV on average (2% of the mean value), and by over 0.1 eV in 4 of 32, and the other direction's by 0.02 eV on average (1% of the mean value), and by over 0.1 eV in 3 of 32. In tests, mostly of metals' grain boundaries, a new search in a cell of about twice the area changed the easiest direction's value by 0.15 eV on average (8% of the mean value), and by over 0.1 eV in 7 of 12, and the other direction's by 0.13 eV on average (6% of the mean value), and by over 0.1 eV in 3 of 11. One ordered boundary or interface at 0 K isn't a real one, which is more disordered and has many routes.", "lab_check": "Too few measurements could be compared to pass or fail our migration barriers in conducting compounds. The mean error of r²SCAN was 1.56 eV for 3 loosely measured activation energies of guests in films of TiN (205% of their size, with all of ours too high). Such measurements disagree widely, and a film may have open gaps between its grains.", "clean_boundary": {"method": "r²SCAN", "crystal": "CsCl type", "sigma": 7, "disorientation_deg": 38.21, "energy_J_m2": 1.101, "excess_volume_A": 0.23, "work_of_separation_J_m2": 3.0, "roomiest_hole_radius_A": 1.91, "roomiest_hole_radius_in_the_bulk_A": 1.6, "repeat_in_coincidence_cells": 1, "found_by": "A search of 787 trials on interatomic potentials, ranked by the learned PET-MAD, varied the grains' slide, the boundary's number of atoms and its repeat, at the crystal's composition. r²SCAN relaxed the lowest candidates, and this is the lowest of those that ended soundly, or the simplest that ties with it."}, "in_the_perfect_crystal": [{"defect": "B as an interstitial", "searched": {"PET-MAD": {"starts": 27, "forms": 3, "paths": 52}, "r²SCAN": {"forms": 3, "paths": 4, "further_tops_looked_at": 18}}, "forms": [{"form": "A", "B": {"neighbours_A": {"Ni": [1.79, 1.79], "Al": [2.13, 2.13, 2.13, 2.14]}, "next_atom_beyond_those_A": 3.2, "Voronoi_volume_A3": 8.1, "Bader_charge_e": -1.79}, "over_the_lowest_form_eV": {"r²SCAN": 0.0}}, {"form": "B", "B": {"neighbours_A": {"Ni": [1.86, 1.86], "Al": [2.04, 2.04]}, "next_atom_beyond_those_A": 2.37, "Voronoi_volume_A3": 8.1}, "over_the_lowest_form_eV": {"r²SCAN": 0.11}}], "main_hops": [{"hop": 1, "between_forms": ["B", "A"], "atoms_that_move_A": [["B", 0.58]], "B_at_the_top": {"neighbours_A": {"Ni": [1.86, 1.86], "Al": [2.04, 2.04]}, "next_atom_beyond_those_A": 2.37, "Voronoi_volume_A3": 8.1}, "top": "Its higher end, as no barrier was found between the two.", "top_over_its_two_ends_eV": {"r²SCAN": [0.0, 0.11]}, "top_over_the_lowest_form_eV": {"r²SCAN": 0.11}}, {"hop": 2, "between_forms": ["A", "B"], "atoms_that_move_A": [["B", 2.92]], "B_at_the_top": {"neighbours_A": {"Ni": [1.92, 1.93, 2.0, 2.0], "Al": [1.95, 1.95]}, "next_atom_beyond_those_A": 2.98, "Voronoi_volume_A3": 7.5}, "top_over_its_two_ends_eV": {"r²SCAN": [0.26, 0.15]}, "top_over_the_lowest_form_eV": {"r²SCAN": 0.26}}], "lowest_route_in_any_direction": {"hops_in_a_repeat": 2, "repeat_A": 2.86, "highest_hop": 2, "migration_barrier_eV": {"r²SCAN": 0.26, "PBEsol": 0.15, "RPBE": 0.17}}}], "at_the_boundary": [{"defect": "B as an interstitial", "searched": {"PET-MAD": {"starts": 223, "forms": 82, "paths": 793}, "r²SCAN": {"forms": 8, "paths": 10, "further_tops_looked_at": 10}}, "forms": [{"form": "A", "B": {"height_A": 0.28, "neighbours_A": {"Ni": [1.97, 1.98, 2.05], "Al": [2.21, 2.29, 2.31, 2.42, 2.43]}, "next_atom_beyond_those_A": 3.2, "Voronoi_volume_A3": 9.1, "Bader_charge_e": -1.59}, "over_the_lowest_form_eV": {"r²SCAN": 0.0}}, {"form": "B", "B": {"height_A": 0.28, "neighbours_A": {"Ni": [1.98, 1.98, 2.06], "Al": [2.21, 2.28, 2.31, 2.42, 2.43]}, "next_atom_beyond_those_A": 3.2, "Voronoi_volume_A3": 9.1, "Bader_charge_e": -1.59}, "over_the_lowest_form_eV": {"r²SCAN": 0.0}}, {"form": "C", "B": {"height_A": 0.54, "neighbours_A": {"Ni": [1.98, 2.04, 2.06, 2.18], "Al": [2.15, 2.31, 2.54, 2.56]}, "next_atom_beyond_those_A": 2.87, "Voronoi_volume_A3": 9.5, "Bader_charge_e": -1.0}, "atoms_between_sites": ["B", "Ni"], "host_atoms_well_off_their_sites": 1, "over_the_lowest_form_eV": {"r²SCAN": 0.25}}, {"form": "D", "B": {"height_A": 0.54, "neighbours_A": {"Ni": [1.96, 2.05, 2.05, 2.21], "Al": [2.15, 2.33, 2.53, 2.57]}, "next_atom_beyond_those_A": 2.85, "Voronoi_volume_A3": 9.5, "Bader_charge_e": -1.01}, "atoms_between_sites": ["B", "Ni"], "host_atoms_well_off_their_sites": 1, "over_the_lowest_form_eV": {"r²SCAN": 0.26}}, {"form": "E", "B": {"height_A": 0.66, "neighbours_A": {"Ni": [1.91, 1.92, 1.98, 2.24], "Al": [2.16, 2.16, 2.35]}, "next_atom_beyond_those_A": 2.49, "Voronoi_volume_A3": 8.0, "Bader_charge_e": -1.38}, "over_the_lowest_form_eV": {"r²SCAN": 0.73}}, {"form": "F", "B": {"height_A": 0.96, "neighbours_A": {"Ni": [1.89, 1.91, 1.91, 2.28], "Al": [2.15, 2.16, 2.3]}, "next_atom_beyond_those_A": 2.76, "Voronoi_volume_A3": 8.1, "Bader_charge_e": -1.36}, "over_the_lowest_form_eV": {"r²SCAN": 0.75}}, {"form": "G", "B": {"height_A": 0.18, "neighbours_A": {"Ni": [1.94, 1.95, 2.15], "Al": [2.21, 2.26, 2.37, 2.46, 2.46]}, "next_atom_beyond_those_A": 3.19, "Voronoi_volume_A3": 9.7, "Bader_charge_e": -1.44}, "atoms_between_sites": ["B", "Ni", "Ni"], "host_atoms_well_off_their_sites": 2, "over_the_lowest_form_eV": {"r²SCAN": 1.76}}], "main_hops": [{"hop": 1, "between_forms": ["A", "D"], "atoms_that_move_A": [["B", 1.61]], "B_at_the_top": {"height_A": 0.44, "neighbours_A": {"Ni": [1.89, 1.99, 2.41, 2.48, 2.51], "Al": [2.13, 2.32, 2.44]}, "next_atom_beyond_those_A": 2.77, "Voronoi_volume_A3": 9.8}, "top_over_its_two_ends_eV": {"r²SCAN": [0.35, 0.1]}, "top_over_the_lowest_form_eV": {"r²SCAN": 0.35}}, {"hop": 2, "between_forms": ["E", "F"], "atoms_that_move_A": [["B", 0.93]], "B_at_the_top": {"height_A": 0.8, "neighbours_A": {"Ni": [1.9, 1.91, 2.03, 2.14], "Al": [2.13, 2.19]}, "next_atom_beyond_those_A": 2.5, "Voronoi_volume_A3": 8.3}, "top_over_its_two_ends_eV": {"r²SCAN": [0.15, 0.13]}, "top_over_the_lowest_form_eV": {"r²SCAN": 0.88}}, {"hop": 3, "between_forms": ["D", "A"], "atoms_that_move_A": [["B", 3.38], ["Ni", 0.92]], "B_at_the_top": {"height_A": 0.4, "neighbours_A": {"Ni": [1.92, 2.28, 2.39], "Al": [2.06, 2.24, 2.42, 2.43]}, "next_atom_beyond_those_A": 2.57, "Voronoi_volume_A3": 9.9}, "top_over_its_two_ends_eV": {"r²SCAN": [0.78, 1.03]}, "top_over_the_lowest_form_eV": {"r²SCAN": 1.03}}, {"hop": 4, "between_forms": ["C", "F"], "atoms_that_move_A": [["B", 3.25], ["Ni", 0.91]], "B_at_the_top": {"height_A": 0.38, "neighbours_A": {"Ni": [1.82, 1.84, 2.12], "Al": [2.15, 2.17]}, "next_atom_beyond_those_A": 2.52, "Voronoi_volume_A3": 9.3, "Bader_charge_e": -1.13}, "top_over_its_two_ends_eV": {"r²SCAN": [1.1, 0.61]}, "top_over_the_lowest_form_eV": {"r²SCAN": 1.35}}, {"hop": 5, "between_forms": ["G", "B"], "atoms_that_move_A": [["Ni", 2.0]], "Ni_at_the_top": {"height_A": 0.03, "neighbours_A": {"B": [1.93], "Al": [2.18, 2.27, 2.51, 2.57], "Ni": [2.34, 2.42]}, "next_atom_beyond_those_A": 2.84, "Voronoi_volume_A3": 11.9, "Bader_charge_e": -1.15}, "top_over_its_two_ends_eV": {"r²SCAN": [0.07, 1.83]}, "top_over_the_lowest_form_eV": {"r²SCAN": 1.83}}, {"hop": 6, "between_forms": ["E", "G"], "atoms_that_move_A": [["B", 3.35], ["Ni", 1.7]], "B_at_the_top": {"height_A": 0.79, "neighbours_A": {"Ni": [1.89, 2.09], "Al": [2.19, 2.22, 2.29, 2.32]}, "next_atom_beyond_those_A": 2.87, "Voronoi_volume_A3": 10.9, "Bader_charge_e": -1.5}, "top_over_its_two_ends_eV": {"r²SCAN": [1.66, 0.63]}, "top_over_the_lowest_form_eV": {"r²SCAN": 2.38}}], "lowest_route_along_[-111]": {"hops_in_a_repeat": 2, "repeat_A": {"[-111]": 4.96, "[1-45]": 0.0}, "highest_hop": 3, "migration_barrier_eV": {"r²SCAN": 1.03, "PBEsol": 1.05, "RPBE": 0.96}}, "lowest_route_along_[1-45]": {"hops_in_a_repeat": 5, "repeat_A": {"[-111]": 3.31, "[1-45]": 6.19}, "highest_hop": 6, "migration_barrier_eV": {"r²SCAN": 2.38, "PBEsol": 2.29, "RPBE": 2.1}}}], "result": {"in the perfect crystal": {"migration_barrier_eV": {"r²SCAN": 0.26, "PBEsol": 0.15, "RPBE": 0.17}}, "along [-111]": {"migration_barrier_eV": {"r²SCAN": 1.03, "PBEsol": 1.05, "RPBE": 0.96}}, "along [1-45]": {"migration_barrier_eV": {"r²SCAN": 2.38, "PBEsol": 2.29, "RPBE": 2.1}}, "segregation_energy_eV_negative_if_bound": {"r²SCAN": -2.8, "PBEsol": -2.72, "RPBE": -2.4}, "easiest_top_over_the_lowest_state_in_the_perfect_crystal_eV": {"r²SCAN": -1.77, "PBEsol": -1.66, "RPBE": -1.45}, "easiest_direction_less_the_perfect_crystal_eV": {"r²SCAN": 0.78, "PBEsol": 0.9, "RPBE": 0.78}, "agreement": "The methods agree on the sign. In r²SCAN, PBEsol and RPBE the migration barrier is higher along the boundary. They span 0.12 eV, or 13% of the largest.", "with_the_segregation_energy_counted": {"about": "That difference plus the segregation energy is the change in the activation energy of the flux that this defect carries, while it's dilute and in equilibrium with the perfect crystal. A strongly bound one soon fills its sites, and then gains less. Another defect may carry more.", "easiest_direction_less_the_perfect_crystal_eV": {"r²SCAN": -2.03, "PBEsol": -1.82, "RPBE": -1.62}, "agreement": "The methods agree on the sign. In r²SCAN, PBEsol and RPBE that flux has a lower activation energy along the boundary. They span 0.41 eV, or 20% of the largest."}, "log10_rates": {"about": "The common logarithm of (kT/h) exp(−E/kT), per second, with that migration barrier as E. The prefactor is assumed, and entropies and correlation are left out, so it may be off by a few powers of ten. It's for a defect that is already there.", "at_100_C": {"easiest direction": {"r²SCAN": -1.0, "PBEsol": -1.3, "RPBE": -0.1, "spread": 1.2}, "perfect crystal": {"r²SCAN": 9.4, "PBEsol": 10.9, "RPBE": 10.6, "spread": 1.5}}, "at_400_C": {"easiest direction": {"r²SCAN": 5.4, "PBEsol": 5.3, "RPBE": 6.0, "spread": 0.7}, "perfect crystal": {"r²SCAN": 11.2, "PBEsol": 12.0, "RPBE": 11.9, "spread": 0.8}}}}, "structures": {"of": "B as an interstitial, at the boundary, relaxed in r²SCAN", "cell_A": [[8.267, -6.1864, 0.0], [6.6136, 6.1864, 0.0], [0.0, 0.0, 26.4882]], "boundary_at_z_A": 13.24, "symbols": "Ni Al Al Ni Al Al Ni Ni Al Ni Ni Al Al Ni Al Al Ni Ni Al Ni Ni Al Al Ni Al Al Ni Ni Al Ni Ni Al Ni Al Ni Al Al Ni Ni Al Ni Al Ni Al Al Ni Al Ni Ni Al Ni Al Ni Al Al Al Ni Ni Al Ni Ni Al Al Ni Ni Al Ni Al Ni Al Al Ni Ni Al Ni Al Ni Al Al Ni Al Ni Ni Al Ni Al Ni Al Ni Al Ni Al Ni Al Al Ni Ni Al Ni Al Ni Al Al Ni Al Ni Ni Al Ni Al Ni Al Al Al Ni Ni Al Ni Ni Al Al Ni Ni Al Ni Al Ni Al Al Ni Ni Al Ni Al Ni Al Al Ni Al Ni Ni Al Ni Al Ni Al Ni Al Ni Al Ni Al Al Ni Ni Al Ni Al Ni Al Al Ni Al Ni Ni Al Ni Al Ni Al Al Al Ni Ni Al Ni Ni Al Al Ni Ni Al Ni Al Ni Al Al Ni Ni Al Ni Al Ni Al Al Ni Al Ni Ni Al Ni Al Ni Al B", "lowest_form_A": [[1.58, 5.12, 0.62], [4.07, 5.17, 0.62], [4.09, 1.24, 1.09], [1.61, 1.28, 1.19], [2.44, 1.02, 24.66], [2.53, 4.99, 24.97], [5.0, 4.94, 24.97], [4.84, 0.95, 25.12], [0.86, 2.94, 26.01], [3.29, 2.98, 26.04], [6.54, 5.12, 0.62], [9.03, 5.17, 0.62], [9.05, 1.24, 1.09], [6.57, 1.28, 1.19], [7.4, 1.02, 24.66], [7.49, 4.99, 24.97], [9.96, 4.94, 24.97], [9.8, 0.95, 25.12], [5.82, 2.94, 26.01], [8.25, 2.98, 26.04], [11.5, 5.12, 0.62], [13.99, 5.17, 0.62], [14.01, 1.24, 1.09], [11.53, 1.28, 1.19], [12.36, 1.02, 24.66], [12.45, 4.99, 24.97], [14.92, 4.94, 24.97], [14.76, 0.95, 25.12], [10.78, 2.94, 26.01], [13.21, 2.98, 26.04], [3.13, 3.41, 2.07], [5.65, 3.44, 2.13], [4.92, 5.71, 2.78], [2.42, 5.68, 2.8], [4.84, 1.68, 3.53], [2.37, 1.67, 3.55], [4.04, 3.9, 4.32], [1.58, 3.89, 4.36], [3.23, 6.1, 5.07], [5.7, 6.1, 5.09], [3.22, 2.13, 5.86], [0.74, 2.11, 5.84], [4.89, 4.33, 6.63], [2.42, 4.34, 6.64], [2.38, 0.35, 7.34], [4.84, 0.35, 7.39], [4.05, 2.57, 8.14], [1.56, 2.57, 8.14], [3.3, 4.78, 8.99], [5.75, 4.8, 8.97], [3.14, 0.76, 9.59], [0.71, 0.73, 9.64], [4.94, 3.01, 10.41], [2.47, 3.02, 10.4], [4.22, 5.16, 11.41], [4.09, 1.2, 11.73], [1.61, 1.27, 11.74], [1.77, 5.18, 11.24], [5.75, 3.23, 12.76], [3.31, 3.25, 12.76], [5.06, 1.02, 13.87], [2.56, 1.02, 13.87], [2.56, 4.92, 14.44], [5.0, 4.9, 14.42], [3.5, 2.77, 15.3], [0.97, 2.73, 15.4], [1.71, 0.47, 16.02], [4.2, 0.5, 16.05], [1.77, 4.5, 16.81], [4.25, 4.51, 16.8], [2.58, 2.28, 17.57], [5.05, 2.3, 17.6], [3.39, 0.08, 18.32], [0.92, 0.07, 18.34], [3.39, 4.06, 19.11], [5.88, 4.07, 19.11], [1.72, 1.86, 19.86], [4.2, 1.85, 19.88], [4.25, 5.83, 20.6], [1.78, 5.84, 20.66], [2.56, 3.62, 21.4], [5.04, 3.58, 21.44], [3.31, 1.42, 22.16], [0.87, 1.39, 22.22], [3.49, 5.4, 22.84], [5.91, 5.45, 22.88], [1.69, 3.16, 23.66], [4.17, 3.06, 23.73], [8.09, 3.4, 2.06], [10.61, 3.44, 2.13], [9.88, 5.72, 2.77], [7.38, 5.68, 2.79], [9.8, 1.68, 3.52], [7.33, 1.67, 3.55], [9.0, 3.9, 4.31], [6.54, 3.89, 4.35], [8.19, 6.1, 5.07], [10.67, 6.11, 5.08], [8.18, 2.13, 5.84], [5.7, 2.12, 5.86], [9.86, 4.32, 6.59], [7.37, 4.34, 6.63], [7.33, 0.36, 7.32], [9.79, 0.37, 7.34], [9.02, 2.58, 8.13], [6.54, 2.61, 8.19], [8.27, 4.76, 8.91], [10.71, 4.79, 8.95], [8.09, 0.8, 9.56], [5.67, 0.73, 9.62], [9.9, 3.05, 10.42], [7.41, 3.14, 10.49], [9.14, 5.18, 11.43], [9.04, 1.22, 11.69], [6.57, 1.26, 11.71], [6.76, 5.25, 11.93], [10.73, 3.23, 12.77], [8.29, 3.21, 12.81], [9.99, 1.08, 13.89], [7.52, 0.97, 13.85], [7.48, 4.95, 14.35], [9.97, 4.89, 14.44], [8.45, 2.76, 15.33], [5.94, 2.72, 15.38], [6.68, 0.46, 16.04], [9.16, 0.52, 16.11], [6.74, 4.5, 16.77], [9.2, 4.51, 16.81], [7.54, 2.29, 17.58], [10.0, 2.31, 17.64], [8.35, 0.09, 18.36], [5.87, 0.08, 18.35], [8.36, 4.06, 19.12], [10.84, 4.08, 19.13], [6.68, 1.87, 19.87], [9.16, 1.85, 19.9], [9.21, 5.83, 20.6], [6.74, 5.84, 20.65], [7.52, 3.62, 21.4], [10.0, 3.59, 21.45], [8.27, 1.42, 22.18], [5.83, 1.39, 22.22], [8.45, 5.4, 22.85], [10.87, 5.46, 22.88], [6.65, 3.16, 23.66], [9.13, 3.06, 23.74], [13.04, 3.4, 2.07], [15.57, 3.44, 2.14], [14.84, 5.72, 2.77], [12.34, 5.69, 2.79], [14.76, 1.67, 3.52], [12.29, 1.67, 3.55], [13.96, 3.9, 4.31], [11.49, 3.9, 4.35], [13.15, 6.11, 5.06], [15.62, 6.11, 5.07], [13.14, 2.13, 5.85], [10.66, 2.12, 5.84], [14.83, 4.32, 6.6], [12.34, 4.34, 6.61], [12.29, 0.36, 7.35], [14.76, 0.34, 7.39], [13.98, 2.56, 8.13], [11.51, 2.62, 8.17], [13.23, 4.76, 8.88], [15.67, 4.79, 8.91], [13.06, 0.81, 9.59], [10.63, 0.79, 9.56], [14.85, 3.03, 10.39], [12.36, 3.13, 10.49], [14.06, 5.19, 11.34], [14.01, 1.21, 11.73], [11.52, 1.21, 11.7], [11.7, 5.23, 11.93], [15.7, 3.34, 12.72], [13.26, 3.21, 12.81], [14.96, 1.1, 13.87], [12.47, 1.04, 13.87], [12.44, 4.92, 14.38], [14.92, 4.85, 14.57], [13.4, 2.77, 15.36], [10.89, 2.76, 15.42], [11.63, 0.49, 16.04], [14.12, 0.49, 16.05], [11.69, 4.51, 16.81], [14.15, 4.5, 16.88], [12.5, 2.29, 17.6], [14.97, 2.28, 17.64], [13.32, 0.08, 18.33], [10.84, 0.08, 18.36], [13.31, 4.06, 19.14], [15.8, 4.07, 19.13], [11.63, 1.87, 19.88], [14.12, 1.84, 19.9], [14.17, 5.83, 20.62], [11.7, 5.84, 20.66], [12.48, 3.62, 21.41], [14.96, 3.58, 21.45], [13.23, 1.42, 22.17], [10.79, 1.39, 22.23], [13.41, 5.41, 22.85], [15.84, 5.45, 22.88], [11.61, 3.16, 23.67], [14.1, 3.06, 23.74], [0.92, 5.61, 12.97]], "top_of_the_easiest_route_A": [[1.58, 5.12, 0.62], [4.07, 5.17, 0.62], [4.09, 1.24, 1.09], [1.61, 1.28, 1.19], [2.44, 1.02, 24.66], [2.53, 4.99, 24.97], [5.0, 4.94, 24.97], [4.84, 0.95, 25.12], [0.86, 2.94, 26.01], [3.29, 2.98, 26.04], [6.54, 5.12, 0.62], [9.03, 5.17, 0.62], [9.05, 1.24, 1.09], [6.57, 1.28, 1.19], [7.4, 1.02, 24.66], [7.49, 4.99, 24.97], [9.96, 4.94, 24.97], [9.8, 0.95, 25.12], [5.82, 2.94, 26.01], [8.25, 2.98, 26.04], [11.5, 5.12, 0.62], [13.99, 5.17, 0.62], [14.01, 1.24, 1.09], [11.53, 1.28, 1.19], [12.36, 1.02, 24.66], [12.45, 4.99, 24.97], [14.92, 4.94, 24.97], [14.76, 0.95, 25.12], [10.78, 2.94, 26.01], [13.21, 2.98, 26.04], [3.12, 3.4, 2.05], [5.65, 3.43, 2.12], [4.92, 5.71, 2.77], [2.42, 5.67, 2.79], [4.84, 1.66, 3.5], [2.38, 1.66, 3.53], [4.04, 3.88, 4.29], [1.58, 3.86, 4.34], [3.24, 6.07, 5.07], [5.72, 6.08, 5.07], [3.24, 2.1, 5.82], [0.75, 2.09, 5.85], [4.9, 4.28, 6.56], [2.42, 4.29, 6.62], [2.39, 0.33, 7.31], [4.87, 0.33, 7.33], [4.08, 2.54, 8.11], [1.59, 2.57, 8.18], [3.29, 4.7, 8.9], [5.74, 4.72, 8.88], [3.18, 0.81, 9.54], [0.74, 0.73, 9.59], [4.92, 3.01, 10.43], [2.44, 3.02, 10.53], [4.09, 5.14, 11.38], [4.06, 1.12, 11.76], [1.61, 0.98, 11.83], [1.74, 5.21, 11.92], [5.85, 3.34, 12.73], [3.41, 3.22, 12.84], [5.04, 1.18, 13.92], [2.54, 1.15, 14.0], [2.54, 4.99, 14.33], [5.04, 4.97, 14.51], [3.48, 2.88, 15.38], [0.95, 2.84, 15.43], [1.68, 0.56, 16.14], [4.2, 0.61, 16.12], [1.78, 4.59, 16.79], [4.24, 4.59, 16.85], [2.57, 2.37, 17.62], [5.05, 2.38, 17.65], [3.38, 0.15, 18.37], [0.9, 0.14, 18.4], [3.39, 4.12, 19.15], [5.87, 4.13, 19.15], [1.71, 1.92, 19.89], [4.2, 1.9, 19.91], [4.24, 5.88, 20.62], [1.77, 5.88, 20.67], [2.56, 3.66, 21.42], [5.04, 3.63, 21.47], [3.3, 1.45, 22.17], [0.86, 1.42, 22.23], [3.49, 5.43, 22.86], [5.91, 5.49, 22.9], [1.69, 3.17, 23.67], [4.17, 3.07, 23.74], [8.08, 3.4, 2.06], [10.61, 3.43, 2.14], [9.88, 5.7, 2.76], [7.38, 5.67, 2.78], [9.8, 1.65, 3.53], [7.34, 1.65, 3.54], [9.01, 3.87, 4.3], [6.53, 3.87, 4.32], [8.2, 6.09, 5.04], [10.68, 6.07, 5.06], [8.2, 2.07, 5.82], [5.71, 2.08, 5.81], [9.86, 4.29, 6.57], [7.37, 4.3, 6.55], [7.36, 0.3, 7.35], [9.83, 0.28, 7.41], [9.04, 2.49, 8.11], [6.55, 2.53, 8.09], [8.21, 4.68, 8.75], [10.73, 4.74, 8.86], [8.11, 0.71, 9.62], [5.67, 0.73, 9.58], [9.95, 2.94, 10.36], [7.41, 2.96, 10.38], [9.04, 5.1, 10.88], [9.03, 1.24, 11.76], [6.5, 1.18, 11.74], [6.58, 5.11, 11.15], [10.76, 3.35, 12.74], [8.37, 3.52, 12.7], [10.0, 1.12, 13.88], [7.5, 1.13, 13.87], [7.5, 5.05, 14.4], [10.04, 5.0, 14.64], [8.44, 2.86, 15.31], [5.92, 2.84, 15.4], [6.66, 0.55, 16.02], [9.14, 0.56, 16.04], [6.73, 4.58, 16.83], [9.18, 4.57, 16.89], [7.53, 2.35, 17.58], [9.99, 2.33, 17.64], [8.35, 0.13, 18.32], [5.87, 0.14, 18.35], [8.35, 4.1, 19.14], [10.84, 4.12, 19.12], [6.67, 1.92, 19.87], [9.15, 1.89, 19.9], [9.2, 5.87, 20.62], [6.73, 5.89, 20.68], [7.52, 3.66, 21.42], [10.01, 3.62, 21.45], [8.26, 1.45, 22.16], [5.83, 1.42, 22.22], [8.45, 5.43, 22.86], [10.87, 5.48, 22.89], [6.65, 3.17, 23.67], [9.13, 3.07, 23.74], [13.05, 3.4, 2.07], [15.57, 3.43, 2.13], [14.84, 5.7, 2.78], [12.35, 5.66, 2.8], [14.77, 1.66, 3.52], [12.3, 1.65, 3.56], [13.97, 3.87, 4.32], [11.5, 3.86, 4.36], [13.17, 6.07, 5.07], [15.64, 6.06, 5.09], [13.16, 2.09, 5.87], [10.67, 2.07, 5.85], [14.83, 4.28, 6.63], [12.35, 4.29, 6.64], [12.32, 0.3, 7.36], [14.79, 0.32, 7.35], [13.99, 2.52, 8.16], [11.52, 2.51, 8.16], [13.22, 4.73, 8.96], [15.67, 4.73, 8.99], [13.1, 0.66, 9.66], [10.65, 0.66, 9.66], [14.87, 2.97, 10.46], [12.41, 2.98, 10.44], [14.08, 5.14, 11.46], [14.03, 1.11, 11.8], [11.52, 1.23, 11.78], [11.57, 5.13, 11.28], [15.71, 3.17, 12.77], [13.24, 3.22, 12.79], [14.94, 1.14, 13.97], [12.47, 1.07, 13.92], [12.47, 5.01, 14.32], [14.94, 4.95, 14.38], [13.4, 2.86, 15.34], [10.88, 2.79, 15.4], [11.6, 0.53, 16.06], [14.1, 0.57, 16.11], [11.68, 4.58, 16.77], [14.16, 4.59, 16.8], [12.48, 2.36, 17.59], [14.95, 2.36, 17.64], [13.29, 0.15, 18.36], [10.82, 0.13, 18.37], [13.31, 4.12, 19.1], [15.79, 4.13, 19.13], [11.63, 1.91, 19.88], [14.12, 1.9, 19.91], [14.16, 5.87, 20.6], [11.69, 5.88, 20.65], [12.48, 3.67, 21.4], [14.97, 3.62, 21.46], [13.22, 1.46, 22.17], [10.78, 1.42, 22.23], [13.41, 5.43, 22.85], [15.83, 5.49, 22.89], [11.61, 3.17, 23.66], [14.09, 3.07, 23.74], [2.95, -0.73, 12.85]]}, "run_times": ["search for forms and paths on the learned potential PET-MAD (205 atoms): 8,759 s on 16 vCPUs (Intel Xeon).", "r²SCAN relaxations of forms, paths and saddles in the DFT code, 11 runs (205 atoms): 11 to 130 s each on one H100.", "force constants on the learned potential PET-MAD, from which DFT's optimiser starts, 7 runs (205 atoms): 58 to 406 s each on 8 vCPUs (AMD EPYC, Intel Xeon).", "search for forms and paths on the learned potential PET-MAD, 20 runs (129 to 205 atoms): 3 to 997 s each on 8 vCPUs (AMD EPYC, Intel Xeon).", "r²SCAN single point, with a search for lower electronic states, in the DFT code, 16 runs (129 to 205 atoms): 34 to 60 s each on one H100.", "PBEsol stresses of the perfect crystal, for its lattice, in the DFT code (2 atoms): 5 s on 16 vCPUs (AMD EPYC).", "PBEsol single point, with a search for lower electronic states, in the DFT code, 6 runs (129 to 205 atoms): 19 to 26 s each on one H100.", "RPBE stresses of the perfect crystal, for its lattice, in the DFT code (2 atoms): 7 s on 16 vCPUs (AMD EPYC).", "RPBE single point, with a search for lower electronic states, in the DFT code, 7 runs (128 to 205 atoms): 17 to 32 s each on one H100.", "r²SCAN single point, with a search for lower electronic states, in the DFT code, 2 runs (128 to 204 atoms): 32 to 51 s each on one H200.", "PBEsol single point, with a search for lower electronic states, in the DFT code, 2 runs (128 to 204 atoms): 22 to 24 s each on one H200.", "RPBE single point, with a search for lower electronic states, in the DFT code (204 atoms): 22 s on one H200.", "r²SCAN relaxations of forms, paths and saddles in the DFT code, 15 runs (129 atoms): 146 to 1,922 s each on 8 vCPUs (AMD EPYC, Intel Xeon)."]}